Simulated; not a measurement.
{"title": "Diffusion of Fe through ZrC, as an interstitial", "series": ["Fe in conducting carbides, between the sites", "Guests in ZrC, between the sites"], "method": "Plane-wave PAW DFT in our DFT code, in a neutral periodic cell of the ideal crystal, of fixed size, at 0 K, with no zero-point energy or spin–orbit coupling. The learned potential PET-OMat-S 1.0 proposed starting structures, and gives none of the values. r²SCAN relaxed them with quicker settings: a 2×2×2 k-mesh, a smearing of 0.2 eV, coarser grids, larger cores for a host's late metals, and plane waves that fade out around 390 eV. r²SCAN's energies are single points at those structures, on a 5×5×5 mesh (interpolated from a coarser one) with that cutoff at 510 eV and a search for lower electronic and magnetic states, and are extrapolated from a smearing of 0.1 eV to none. PBEsol, RPBE and optB86b-vdW gave single points on the coarse mesh, with spin only where r²SCAN has moments and with those structures stretched to each one's own lattice, and take r²SCAN's correction for the mesh.", "search": "The potential found 7 forms and tried 17 paths between them. r²SCAN then made 10 relaxations, screened the saddles that could matter by single points, and made 1 climbing-image elastic band, from bent starts. No saddle's vibrations were calculated. The search lets the guest push out a host atom that stays near, but adds no other defect to the ideal crystal. This is diffusion through the perfect lattice, while in a real film grain boundaries are often much faster.", "definitions": "The migration barrier is the highest saddle of the lowest path found on which the guest can travel without end, over the defect's lowest form. The highest saddle over the guest's own element is the solution energy plus the barrier. The guest comes from body-centred cubic Fe, whose atoms' moments, in μB, are 2.6 in r²SCAN, 2.1 in PBEsol, 2.2 in RPBE and 2.1 in optB86b-vdW. The host's formation energy takes its carbon from diamond. A relaxation volume is by how much the defect would swell a free crystal, and directions are on the conventional cell's three axes.", "known_errors": "Interstitials' barriers in compounds haven't been checked against measurements. In tests, a final mesh 1.6 times as dense moved 9 barriers by 0.01 eV on average (0.4% of their size, and 0.03 eV at most), and 21 vacancies' formation energies by 0.03 eV on average (1.4% of their size, and 0.13 eV at most). Cells of twice the size moved 14 barriers by 0.09 eV on average (3.0% of their size, and 0.39 eV at most), and 12 vacancies' formation energies by 0.07 eV on average (2.3% of their size, and 0.29 eV at most). VASP in our DFT code's place moved 7 barriers by 0.01 eV on average (0.3% of their size, and 0.02 eV at most), and 4 vacancies' formation energies by 0.01 eV on average (0.3% of their size, and 0.02 eV at most). The search can miss a lower path or form. Of 53 routes that a test searched again, twice as hard and with other potentials, 4 ended with a saddle or a resting form over 0.1 eV lower, and 2 with one that much higher, by up to 23% of the barrier. ", "host": {"name": "ZrC", "structure": "rock salt", "space_group": "Fm-3m (225)", "r²SCAN lattice constants, Å": [4.712, 4.712, 4.712], "r²SCAN bulk modulus, GPa": 230, "supercell": "128 sites, at least 13.33 Å from their images", "formation energy, eV per atom": {"r²SCAN": -1.06, "PBEsol": -0.93, "RPBE": -0.92, "optB86b-vdW": -0.99}, "r²SCAN mean Bader charges, e": {"Zr": 2.0, "C": -2.0}, "r²SCAN chemical potentials, in eV from the pure elements'": {"Zr-rich (where C vacancies cost nothing)": {"Zr": -0.98, "C": -1.14}, "C-rich": {"Zr": -2.13, "C": 0.0}}}, "values": {"migration barrier, eV": {"r²SCAN": 1.16, "PBEsol": 0.8, "RPBE": 0.9, "optB86b-vdW": 0.78}, "solution energy, eV": {"r²SCAN": 5.45, "PBEsol": 5.39, "RPBE": 5.28, "optB86b-vdW": 5.42}, "highest saddle over the guest's own element, eV": {"r²SCAN": 6.61, "PBEsol": 6.19, "RPBE": 6.18, "optB86b-vdW": 6.2}, "directions": "That barrier is for travel in all three dimensions.", "agreement": "r²SCAN, PBEsol, RPBE and optB86b-vdW put the migration barrier from 0.78 to 1.16 eV, a spread of 33% of r²SCAN's value."}, "rates": {"about": "Each is log₁₀ of a rate in s⁻¹, as ν exp(−E/kT) with that functional's energy. ν is 4.3 THz, the frequency in a sine-shaped well of the limiting hop's r²SCAN height, length and mass. That leaves out the entropy and the number of equivalent hops, which can add two or more decades, and an error of 0.1 eV is 0.75 decades at 400 °C.", "one interstitial's passages over the highest saddle": {"100 °C": {"r²SCAN": -3.1, "PBEsol": 1.8, "RPBE": 0.5, "optB86b-vdW": 2.1}, "400 °C": {"r²SCAN": 3.9, "PBEsol": 6.6, "RPBE": 5.9, "optB86b-vdW": 6.8}, "800 °C": {"r²SCAN": 7.2, "PBEsol": 8.9, "RPBE": 8.4, "optB86b-vdW": 9.0}}}, "the lowest form, in r²SCAN": {"form": "The guest lies off the sites, 2.03 Å from the nearest.", "guest's nearest atoms' distances, Å": {"C": [1.97, 1.97, 1.98, 1.98], "Zr": [2.36, 2.36, 2.36, 2.36]}, "guest's Bader charge, e": 0.46, "guest's Bader volume, Å³": 8.4, "guest's moment, μB": 2.08, "relaxation volume, Å³": 16.9, "atoms around the guest (x y z from it, Å)": "C 1.14 1.14 -1.15; C 1.14 -1.15 1.14; C -1.15 1.14 1.14; C -1.14 -1.14 -1.14; Zr 1.35 -1.37 -1.37; Zr -1.37 1.35 -1.37; Zr -1.37 -1.37 1.35; Zr 1.36 1.36 1.36"}, "the highest saddle, in r²SCAN": {"on a hop in which": "the guest moves 2.36 Å", "guest's nearest atoms' distances, Å": {"C": [1.84, 1.84], "Zr": [2.15, 2.15]}, "guest's Bader charge, e": 0.17, "guest's Bader volume, Å³": 10.2, "guest's moment, μB": 1.82, "relaxation volume, Å³": 17.4, "guest's moment in the other methods, μB": {"PBEsol": 0.5, "RPBE": 1.02, "optB86b-vdW": 0.65}, "atoms around the guest (x y z from it, Å)": "C -1.30 0.00 1.30; C 1.30 0.00 -1.30; Zr 1.53 -0.02 1.52; Zr -1.52 0.00 -1.53; Zr -1.19 2.33 1.18; Zr 1.19 2.33 -1.19; Zr -1.18 -2.34 1.19; C 1.21 2.32 1.21; Zr 1.19 -2.34 -1.19; C -1.21 -2.33 -1.21; C -1.22 2.34 -1.23; C 1.23 -2.35 1.22"}, "path": {"about": "Energies here are r²SCAN's with the quicker settings, over form A, which is the lowest with the final ones. These hops can be repeated without end, and each round advances the guest by 2.36 Å along [1 0 0] on average.", "forms": {"A": {"energy, eV": 0.0, "form": "The guest lies off the sites, 2.03 Å from the nearest."}}, "hops": [{"from": "A", "to": "A", "in which": "the guest moves 2.36 Å", "top, eV": 1.19}]}, "run_times": ["r²SCAN relaxation of the perfect supercell, in our DFT code (128 atoms): 56 s on 16 vCPUs (AMD EPYC).", "r²SCAN single points at the full cutoff, on the fine mesh with a search for lower electronic states, and on the coarse mesh, in our DFT code (128 atoms): 635 s on 16 vCPUs (AMD EPYC).", "single points in PBEsol, RPBE, optB86b-vdW, in our DFT code (128 atoms): 146 s on 8 vCPUs (AMD EPYC).", "relaxations of a reference crystal or molecule in each functional, in our DFT code, 8 runs (2 to 8 atoms): 5 to 37 s each on 8 vCPUs (AMD EPYC).", "a search for forms and paths with the learned potential PET-OMat-S 1.0, which only proposes structures (129 atoms): 375 s on 8 vCPUs (AMD EPYC).", "a stretch of the search for the lowest path, which is many r²SCAN relaxations and elastic bands, in our DFT code (129 atoms): 145 s on one H100.", "r²SCAN single points at the full cutoff, on the fine mesh with a search for lower electronic states, and on the coarse mesh, in our DFT code, 2 runs (129 atoms): 43 to 48 s each on one H100.", "single points in PBEsol, RPBE, optB86b-vdW, in our DFT code (129 atoms): 58 s on one H100."]}